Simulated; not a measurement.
{"series": "Grain boundaries in NiSi2 (fluorite): symmetric tilt about [1-10]", "what_changes": "the tilt angle, which is 0° on (001)", "about": "These values are gathered from the members' own records, and the series may have further members that aren't given here. A pair of members is compared in the methods that have both. The methods disagree on it if two put it in opposite orders, each by more than any stated margin, and it's otherwise too close to tell if one is within that margin. Signs are counted likewise. A percentage is null where the mean size is within the margin. Agreement between methods doesn't show that they're right.", "quantities": [{"quantity": "the boundary's energy, in J/m²", "methods_and_checks": [{"for": ["17.9°, Σ83 (119)[1-10] symmetric tilt boundary", "38.9°, Σ9 (114)[1-10] symmetric tilt boundary"], "about": "DFT at 0 K in the DFT code, on the lowest form that a search with potentials found, but for any that was set aside. r²SCAN relaxed it, and PBEsol and RPBE are single points, scaled to their own bulk volumes. The boundary has the crystal's own composition. The parted faces keep the boundary's repeat, or a small multiple of it, with no larger reconstruction, and may keep part of the boundary. A larger repeat or a further search may find a weaker cut. Our energies of conducting compounds' boundaries have no lab check, as we found no usable measurement."}, {"for": ["22.8°, Σ51 (117)[1-10] symmetric tilt boundary", "31.6°, Σ27 (115)[1-10] symmetric tilt boundary", "50.5°, Σ11 (113)[1-10] symmetric tilt boundary", "62.4°, Σ67 (337)[1-10] symmetric tilt boundary", "70.5°, Σ3 (112)[1-10] symmetric tilt boundary", "80.6°, Σ43 (335)[1-10] symmetric tilt boundary", "86.6°, Σ17 (223)[1-10] symmetric tilt boundary", "109.5°, Σ3 (111)[1-10] symmetric tilt boundary", "134.0°, Σ59 (553)[1-10] symmetric tilt boundary", "141.1°, Σ9 (221)[1-10] symmetric tilt boundary", "153.5°, Σ19 (331)[1-10] symmetric tilt boundary", "163.9°, Σ51 (551)[1-10] symmetric tilt boundary"], "about": "DFT at 0 K in the DFT code, on the lowest form that a search with potentials found, but for any that was set aside. r²SCAN relaxed it, and PBEsol and RPBE are single points, scaled to their own bulk volumes. The boundary has the crystal's own composition. The parted faces keep the boundary's repeat, with no larger reconstruction, and may keep part of the boundary. A larger repeat or a further search may find a weaker cut. Our energies of conducting compounds' boundaries have no lab check, as we found no usable measurement."}], "members": [{"member": "17.9°, Σ83 (119)[1-10] symmetric tilt boundary", "r²SCAN": 0.9, "PBEsol": 0.899, "RPBE": 0.766}, {"member": "22.8°, Σ51 (117)[1-10] symmetric tilt boundary", "note": "Few or none of the search's random starts led straight to this form, so a lower one may well exist. The grains are distorted even in their middles (an atom's neighbours lie up to 0.17 Å from their places), so the two boundaries interact. ", "r²SCAN": 0.923, "PBEsol": 1.018, "RPBE": 0.792}, {"member": "31.6°, Σ27 (115)[1-10] symmetric tilt boundary", "r²SCAN": 0.723, "PBEsol": 0.686, "RPBE": 0.595}, {"member": "38.9°, Σ9 (114)[1-10] symmetric tilt boundary", "note": "Few or none of the search's random starts led straight to this form, so a lower one may well exist. The grains are distorted even in their middles (an atom's neighbours lie up to 0.15 Å from their places), so the two boundaries interact. ", "r²SCAN": 0.861, "PBEsol": 0.835, "RPBE": 0.716}, {"member": "50.5°, Σ11 (113)[1-10] symmetric tilt boundary", "r²SCAN": 0.734, "PBEsol": 0.72, "RPBE": 0.63}, {"member": "62.4°, Σ67 (337)[1-10] symmetric tilt boundary", "note": "Few or none of the search's random starts led straight to this form, so a lower one may well exist. The grains are distorted even in their middles (an atom's neighbours lie up to 0.15 Å from their places), so the two boundaries interact. ", "r²SCAN": 0.774, "PBEsol": 0.746, "RPBE": 0.649}, {"member": "70.5°, Σ3 (112)[1-10] symmetric tilt boundary", "r²SCAN": 0.637, "PBEsol": 0.587, "RPBE": 0.526}, {"member": "80.6°, Σ43 (335)[1-10] symmetric tilt boundary", "r²SCAN": 0.865, "PBEsol": 0.886, "RPBE": 0.762}, {"member": "86.6°, Σ17 (223)[1-10] symmetric tilt boundary", "note": "Few or none of the search's random starts led straight to this form, so a lower one may well exist. The grains are distorted even in their middles (an atom's neighbours lie up to 0.16 Å from their places), so the two boundaries interact. ", "r²SCAN": 0.827, "PBEsol": 0.89, "RPBE": 0.741}, {"member": "109.5°, Σ3 (111)[1-10] symmetric tilt boundary", "r²SCAN": 0.639, "PBEsol": 0.862, "RPBE": 0.629}, {"member": "134.0°, Σ59 (553)[1-10] symmetric tilt boundary", "r²SCAN": 0.879, "PBEsol": 0.939, "RPBE": 0.766}, {"member": "141.1°, Σ9 (221)[1-10] symmetric tilt boundary", "r²SCAN": 0.744, "PBEsol": 0.774, "RPBE": 0.617}, {"member": "153.5°, Σ19 (331)[1-10] symmetric tilt boundary", "r²SCAN": 0.654, "PBEsol": 0.634, "RPBE": 0.537}, {"member": "163.9°, Σ51 (551)[1-10] symmetric tilt boundary", "r²SCAN": 0.737, "PBEsol": 0.731, "RPBE": 0.63}], "agreement": {"margin": 0.02, "all methods": {"on_each_member's_sign": {"agree": 14, "disagree": 0}, "on_each_pair's_order": {"agree": 66, "disagree": 9, "too_close_to_tell": 16}}, "PBEsol against r²SCAN": {"on_each_member's_sign": {"agree": 14, "disagree": 0}, "on_each_pair's_order": {"agree": 67, "disagree": 9, "too_close_to_tell": 15}, "mean_difference": 0.0221, "mean_absolute_difference_as_percent_of_the_mean_size": 6.2, "mean_absolute_difference_in_changes_between_members_as_percent_of_their_mean_size": 64.3}, "RPBE against r²SCAN": {"on_each_member's_sign": {"agree": 14, "disagree": 0}, "on_each_pair's_order": {"agree": 70, "disagree": 2, "too_close_to_tell": 19}, "mean_difference": -0.11, "mean_absolute_difference_as_percent_of_the_mean_size": 14.1, "mean_absolute_difference_in_changes_between_members_as_percent_of_their_mean_size": 27.0}}}, {"quantity": "the work of separation, in J/m²", "methods_and_checks": [{"for": ["17.9°, Σ83 (119)[1-10] symmetric tilt boundary", "38.9°, Σ9 (114)[1-10] symmetric tilt boundary"], "about": "DFT at 0 K in the DFT code, on the lowest form that a search with potentials found, but for any that was set aside. r²SCAN relaxed it, and PBEsol and RPBE are single points, scaled to their own bulk volumes. The boundary has the crystal's own composition. The parted faces keep the boundary's repeat, or a small multiple of it, with no larger reconstruction, and may keep part of the boundary. A larger repeat or a further search may find a weaker cut. Our energies of conducting compounds' boundaries have no lab check, as we found no usable measurement."}, {"for": ["22.8°, Σ51 (117)[1-10] symmetric tilt boundary", "31.6°, Σ27 (115)[1-10] symmetric tilt boundary", "50.5°, Σ11 (113)[1-10] symmetric tilt boundary", "62.4°, Σ67 (337)[1-10] symmetric tilt boundary", "70.5°, Σ3 (112)[1-10] symmetric tilt boundary", "80.6°, Σ43 (335)[1-10] symmetric tilt boundary", "86.6°, Σ17 (223)[1-10] symmetric tilt boundary", "109.5°, Σ3 (111)[1-10] symmetric tilt boundary", "134.0°, Σ59 (553)[1-10] symmetric tilt boundary", "141.1°, Σ9 (221)[1-10] symmetric tilt boundary", "153.5°, Σ19 (331)[1-10] symmetric tilt boundary", "163.9°, Σ51 (551)[1-10] symmetric tilt boundary"], "about": "DFT at 0 K in the DFT code, on the lowest form that a search with potentials found, but for any that was set aside. r²SCAN relaxed it, and PBEsol and RPBE are single points, scaled to their own bulk volumes. The boundary has the crystal's own composition. The parted faces keep the boundary's repeat, with no larger reconstruction, and may keep part of the boundary. A larger repeat or a further search may find a weaker cut. Our energies of conducting compounds' boundaries have no lab check, as we found no usable measurement."}], "members": [{"member": "17.9°, Σ83 (119)[1-10] symmetric tilt boundary", "r²SCAN": 2.31, "PBEsol": 2.5, "RPBE": 1.74}, {"member": "22.8°, Σ51 (117)[1-10] symmetric tilt boundary", "note": "Few or none of the search's random starts led straight to this form, so a lower one may well exist. The grains are distorted even in their middles (an atom's neighbours lie up to 0.17 Å from their places), so the two boundaries interact. ", "r²SCAN": 2.47, "PBEsol": 2.67, "RPBE": 1.85}, {"member": "31.6°, Σ27 (115)[1-10] symmetric tilt boundary", "r²SCAN": 2.5, "PBEsol": 2.77, "RPBE": 1.88}, {"member": "38.9°, Σ9 (114)[1-10] symmetric tilt boundary", "note": "Few or none of the search's random starts led straight to this form, so a lower one may well exist. The grains are distorted even in their middles (an atom's neighbours lie up to 0.15 Å from their places), so the two boundaries interact. ", "r²SCAN": 2.33, "PBEsol": 2.58, "RPBE": 1.77}, {"member": "50.5°, Σ11 (113)[1-10] symmetric tilt boundary", "r²SCAN": 2.15, "PBEsol": 2.4, "RPBE": 1.62}, {"member": "62.4°, Σ67 (337)[1-10] symmetric tilt boundary", "note": "Few or none of the search's random starts led straight to this form, so a lower one may well exist. The grains are distorted even in their middles (an atom's neighbours lie up to 0.15 Å from their places), so the two boundaries interact. ", "r²SCAN": 2.04, "PBEsol": 2.3, "RPBE": 1.57}, {"member": "70.5°, Σ3 (112)[1-10] symmetric tilt boundary", "r²SCAN": 2.19, "PBEsol": 2.47, "RPBE": 1.7}, {"member": "80.6°, Σ43 (335)[1-10] symmetric tilt boundary", "r²SCAN": 1.76, "PBEsol": 1.97, "RPBE": 1.31}, {"member": "86.6°, Σ17 (223)[1-10] symmetric tilt boundary", "note": "Few or none of the search's random starts led straight to this form, so a lower one may well exist. The grains are distorted even in their middles (an atom's neighbours lie up to 0.16 Å from their places), so the two boundaries interact. ", "r²SCAN": 1.78, "PBEsol": 1.92, "RPBE": 1.3}, {"member": "109.5°, Σ3 (111)[1-10] symmetric tilt boundary", "r²SCAN": 1.59, "PBEsol": 1.54, "RPBE": 1.1}, {"member": "134.0°, Σ59 (553)[1-10] symmetric tilt boundary", "r²SCAN": 1.5, "PBEsol": 1.65, "RPBE": 1.1}, {"member": "141.1°, Σ9 (221)[1-10] symmetric tilt boundary", "r²SCAN": 1.67, "PBEsol": 1.84, "RPBE": 1.26}, {"member": "153.5°, Σ19 (331)[1-10] symmetric tilt boundary", "r²SCAN": 1.83, "PBEsol": 2.07, "RPBE": 1.42}, {"member": "163.9°, Σ51 (551)[1-10] symmetric tilt boundary", "r²SCAN": 1.73, "PBEsol": 1.98, "RPBE": 1.33}], "agreement": {"margin": 0.04, "all methods": {"on_each_member's_sign": {"agree": 14, "disagree": 0}, "on_each_pair's_order": {"agree": 82, "disagree": 2, "too_close_to_tell": 7}}, "PBEsol against r²SCAN": {"on_each_member's_sign": {"agree": 14, "disagree": 0}, "on_each_pair's_order": {"agree": 83, "disagree": 2, "too_close_to_tell": 6}, "mean_difference": 0.201, "mean_absolute_difference_as_percent_of_the_mean_size": 10.4, "mean_absolute_difference_in_changes_between_members_as_percent_of_their_mean_size": 21.4}, "RPBE against r²SCAN": {"on_each_member's_sign": {"agree": 14, "disagree": 0}, "on_each_pair's_order": {"agree": 82, "disagree": 0, "too_close_to_tell": 9}, "mean_difference": -0.493, "mean_absolute_difference_as_percent_of_the_mean_size": 24.8, "mean_absolute_difference_in_changes_between_members_as_percent_of_their_mean_size": 22.8}}}, {"quantity": "the excess volume, in Å³/Å²", "methods_and_checks": [{"for": ["17.9°, Σ83 (119)[1-10] symmetric tilt boundary", "38.9°, Σ9 (114)[1-10] symmetric tilt boundary"], "about": "DFT at 0 K in the DFT code, on the lowest form that a search with potentials found, but for any that was set aside. r²SCAN relaxed it, and PBEsol and RPBE are single points, scaled to their own bulk volumes. The boundary has the crystal's own composition. The parted faces keep the boundary's repeat, or a small multiple of it, with no larger reconstruction, and may keep part of the boundary. A larger repeat or a further search may find a weaker cut. Our energies of conducting compounds' boundaries have no lab check, as we found no usable measurement."}, {"for": ["22.8°, Σ51 (117)[1-10] symmetric tilt boundary", "31.6°, Σ27 (115)[1-10] symmetric tilt boundary", "50.5°, Σ11 (113)[1-10] symmetric tilt boundary", "62.4°, Σ67 (337)[1-10] symmetric tilt boundary", "70.5°, Σ3 (112)[1-10] symmetric tilt boundary", "80.6°, Σ43 (335)[1-10] symmetric tilt boundary", "86.6°, Σ17 (223)[1-10] symmetric tilt boundary", "109.5°, Σ3 (111)[1-10] symmetric tilt boundary", "134.0°, Σ59 (553)[1-10] symmetric tilt boundary", "141.1°, Σ9 (221)[1-10] symmetric tilt boundary", "153.5°, Σ19 (331)[1-10] symmetric tilt boundary", "163.9°, Σ51 (551)[1-10] symmetric tilt boundary"], "about": "DFT at 0 K in the DFT code, on the lowest form that a search with potentials found, but for any that was set aside. r²SCAN relaxed it, and PBEsol and RPBE are single points, scaled to their own bulk volumes. The boundary has the crystal's own composition. The parted faces keep the boundary's repeat, with no larger reconstruction, and may keep part of the boundary. A larger repeat or a further search may find a weaker cut. Our energies of conducting compounds' boundaries have no lab check, as we found no usable measurement."}], "members": [{"member": "17.9°, Σ83 (119)[1-10] symmetric tilt boundary", "r²SCAN": 0.32}, {"member": "22.8°, Σ51 (117)[1-10] symmetric tilt boundary", "note": "Few or none of the search's random starts led straight to this form, so a lower one may well exist. The grains are distorted even in their middles (an atom's neighbours lie up to 0.17 Å from their places), so the two boundaries interact. ", "r²SCAN": 0.56}, {"member": "31.6°, Σ27 (115)[1-10] symmetric tilt boundary", "r²SCAN": 0.12}, {"member": "38.9°, Σ9 (114)[1-10] symmetric tilt boundary", "note": "Few or none of the search's random starts led straight to this form, so a lower one may well exist. The grains are distorted even in their middles (an atom's neighbours lie up to 0.15 Å from their places), so the two boundaries interact. ", "r²SCAN": 0.18}, {"member": "50.5°, Σ11 (113)[1-10] symmetric tilt boundary", "r²SCAN": 0.31}, {"member": "62.4°, Σ67 (337)[1-10] symmetric tilt boundary", "note": "Few or none of the search's random starts led straight to this form, so a lower one may well exist. The grains are distorted even in their middles (an atom's neighbours lie up to 0.15 Å from their places), so the two boundaries interact. ", "r²SCAN": 0.17}, {"member": "70.5°, Σ3 (112)[1-10] symmetric tilt boundary", "r²SCAN": 0.15}, {"member": "80.6°, Σ43 (335)[1-10] symmetric tilt boundary", "r²SCAN": 0.36}, {"member": "86.6°, Σ17 (223)[1-10] symmetric tilt boundary", "note": "Few or none of the search's random starts led straight to this form, so a lower one may well exist. The grains are distorted even in their middles (an atom's neighbours lie up to 0.16 Å from their places), so the two boundaries interact. ", "r²SCAN": 0.48}, {"member": "109.5°, Σ3 (111)[1-10] symmetric tilt boundary", "r²SCAN": 0.82}, {"member": "134.0°, Σ59 (553)[1-10] symmetric tilt boundary", "r²SCAN": 0.44}, {"member": "141.1°, Σ9 (221)[1-10] symmetric tilt boundary", "r²SCAN": 0.24}, {"member": "153.5°, Σ19 (331)[1-10] symmetric tilt boundary", "r²SCAN": 0.19}, {"member": "163.9°, Σ51 (551)[1-10] symmetric tilt boundary", "r²SCAN": 0.25}]}]}